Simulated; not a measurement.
{"title": "Ordered monolayers of R–NH₂ (R = dodecyl) on bare Ni(111)", "method": "Plane-wave PAW DFT in VASP 6.6.1, at 0 K with no vibrations. rev-vdW-DF2 relaxed the structures, and r²SCAN+rVV10, optB88-vdW and BEEF-vdW are single points on those. The three vdW-DFs use VASP's recommended PAW datasets at 500 eV, and r²SCAN+rVV10 harder ones at 600 eV. The single points have real-space projectors, a dipole correction and on a metal a finer mesh of k-points than the relaxations. Smearing is Gaussian, of 0.15 eV on a metal and otherwise 0.03, and energies are extrapolated to none. At each density, rigid molecules with extended chains were packed from random starts, the learned potential PET-MAD-S with D3 relaxed and varied the best of those, and DFT relaxed the lowest few. The free molecule is the lowest of up to four conformers, with its chain extended. The face is a ferromagnet, with collinear spins.", "known_errors": "This kind of calculation missed our marks against measured monolayers, each of which was compared at its measured density, or else at the one with the lowest energy per molecule. For 33 layers the change of work function was off by 0.5 to 0.6 eV (69 to 87%, by the functional), mostly too negative, which is about as poor as guessing one value. Only 8 of those were measured from a clean face, and there rev-vdW-DF2 was off by 0.4 eV (56%). The tilts of 22 were off by 23° (109%), mostly too large. The thicknesses of 13 were off by 18%, and the densities of 18 by 19%, both mostly too small. The energies are unchecked. A second, harder search of 55 random layers found a packing over 0.1 eV lower for 3 of them, by up to 0.3 eV (16%). It moved their changes of work function, which depend strongly on the packing, by about 0.14 eV (12%) on average, and by up to 1.6 eV. Finer k-points moved 16 layers' energies by at most 0.02 eV (0.3% on average). The layer is a perfect crystal with at most three molecules in its cell, on a flat face. So small a cell can space the heads unevenly, which overstates a layer's crowding. A real layer has disordered chains, domains and pinholes, and may rebuild the face, as thiolates do on Cu, Ag and Au by binding adatoms. The search started from the stated form of the head, with acidic protons free to move, so another form may be lower. No barrier to forming the layer, or to its falling apart, was calculated. The energies leave out the entropy that a gas loses on binding, and any solvent, so they don't by themselves say which density forms. ", "face": {"name": "bare Ni(111)", "made": "The slab was cut from the bulk crystal, with 4 atomic layers. The lowest 2 are held at the bulk's places. It keeps the lattice constants of r²SCAN+rVV10, and was relaxed again in each layer's own cell."}, "molecule": {"formula": "C₁₂H₂₇N", "smiles": "NCCCCCCCCCCCC", "R": "dodecyl"}, "equation": "R–NH₂ → RNH₂*", "notation": "* marks what is on the face, and a negative energy is downhill from the clean face and the gas. A tilt is from the face's normal, and the thickness runs from the clean face's highest atom to each molecule's highest, both other than H, and is averaged over the cell's molecules. The change of work function is that of the vacuum level over the face, against that under the slab. The change of moment is the whole cell's spin less the clean slab's, and is uncertain by about 0.2 μB, a third of a thiolate's.", "layers": [{"molecules_per_nm²": 5.5, "area_per_molecule_Å²": 18.2, "molecules_in_the_cell": 2, "k_points": "5×10, and 4×7 in r²SCAN+rVV10", "energy_of_the_equation_per_molecule_eV": {"rev-vdW-DF2": -1.67, "r²SCAN+rVV10": -1.79, "optB88-vdW": -2.11, "BEEF-vdW": -1.04}, "energy_per_area_in_rev-vdW-DF2_eV_per_nm²": -9.2, "change_of_work_function_eV": {"rev-vdW-DF2": -3.43, "r²SCAN+rVV10": -3.29, "optB88-vdW": -3.39, "BEEF-vdW": -3.34}, "change_of_moment_per_molecule_μB": {"rev-vdW-DF2": -0.2, "r²SCAN+rVV10": -0.4, "optB88-vdW": -0.2, "BEEF-vdW": -0.2}, "work_function_of_the_clean_slab_eV": {"rev-vdW-DF2": 5.37, "r²SCAN+rVV10": 5.02, "optB88-vdW": 5.39, "BEEF-vdW": 5.28}, "tilt_of_each_tail_degrees": [20, 22], "thickness_Å": 16.4, "gauche_bonds_within_the_cell's_tails": 0, "each_molecule's_bonds_to_the_face_Å": ["N–Ni 2.03", "N–Ni 2.08"], "packings_relaxed_with_the_potential": 80, "DFT's_other_packings_above_it_eV_per_molecule": [0.0, 0.05]}, {"molecules_per_nm²": 4.81, "area_per_molecule_Å²": 20.8, "molecules_in_the_cell": 1, "k_points": "8×10, and 6×7 in r²SCAN+rVV10", "energy_of_the_equation_per_molecule_eV": {"rev-vdW-DF2": -1.75, "r²SCAN+rVV10": -1.81, "optB88-vdW": -2.17, "BEEF-vdW": -1.25}, "energy_per_area_in_rev-vdW-DF2_eV_per_nm²": -8.4, "change_of_work_function_eV": {"rev-vdW-DF2": -3.15, "r²SCAN+rVV10": -3.04, "optB88-vdW": -3.15, "BEEF-vdW": -3.07}, "change_of_moment_per_molecule_μB": {"rev-vdW-DF2": -0.2, "r²SCAN+rVV10": -0.3, "optB88-vdW": -0.2, "BEEF-vdW": -0.2}, "work_function_of_the_clean_slab_eV": {"rev-vdW-DF2": 5.36, "r²SCAN+rVV10": 5.02, "optB88-vdW": 5.39, "BEEF-vdW": 5.28}, "tilt_of_each_tail_degrees": [31], "thickness_Å": 15.4, "gauche_bonds_within_the_cell's_tails": 0, "each_molecule's_bonds_to_the_face_Å": ["N–Ni 2.05"], "packings_relaxed_with_the_potential": 66, "DFT's_other_packings_above_it_eV_per_molecule": [0.01, 0.01]}, {"molecules_per_nm²": 3.85, "area_per_molecule_Å²": 26.0, "molecules_in_the_cell": 1, "k_points": "7×10, and 5×8 in r²SCAN+rVV10", "energy_of_the_equation_per_molecule_eV": {"rev-vdW-DF2": -1.76, "r²SCAN+rVV10": -1.93, "optB88-vdW": -2.19, "BEEF-vdW": -0.97}, "energy_per_area_in_rev-vdW-DF2_eV_per_nm²": -6.8, "change_of_work_function_eV": {"rev-vdW-DF2": -2.7, "r²SCAN+rVV10": -2.63, "optB88-vdW": -2.69, "BEEF-vdW": -2.63}, "change_of_moment_per_molecule_μB": {"rev-vdW-DF2": -0.2, "r²SCAN+rVV10": -0.3, "optB88-vdW": -0.2, "BEEF-vdW": -0.2}, "work_function_of_the_clean_slab_eV": {"rev-vdW-DF2": 5.37, "r²SCAN+rVV10": 5.0, "optB88-vdW": 5.39, "BEEF-vdW": 5.28}, "tilt_of_each_tail_degrees": [52], "thickness_Å": 11.6, "gauche_bonds_within_the_cell's_tails": 0, "each_molecule's_bonds_to_the_face_Å": ["N–Ni 2.05"], "packings_relaxed_with_the_potential": 71, "DFT's_other_packings_above_it_eV_per_molecule": [0.01, 0.01]}], "between_the_densities": {"molecules_per_nm²_with_the_lowest_energy_per_molecule": {"rev-vdW-DF2": 3.85, "r²SCAN+rVV10": 3.85, "optB88-vdW": 3.85, "BEEF-vdW": 4.81}, "one_density_is_within_0.05_eV_of_the_lowest_in_every_method": false, "energy_of_each_added_molecule_eV": {"from 3.85 to 4.81 per nm²": {"rev-vdW-DF2": -1.7, "r²SCAN+rVV10": -1.4, "optB88-vdW": -2.1, "BEEF-vdW": -2.4}, "from 4.81 to 5.50 per nm²": {"rev-vdW-DF2": -1.1, "r²SCAN+rVV10": -1.6, "optB88-vdW": -1.7, "BEEF-vdW": 0.4}}, "note": "An added molecule's energy is a small difference between two layers, which magnifies their errors several times."}, "structure_of_one_layer": {"molecules_per_nm²": 4.81, "cell_Å": [[-4.901, 0.0, 0.0], [0.0, -4.244, 0.0], [0.0, 0.0, 42.0]], "atoms_Å": ["Ni -2.45 -2.83 1.00 held", "Ni -1.23 -3.54 3.00 held", "Ni -4.91 -0.01 5.04", "Ni -3.66 -0.72 6.99", "Ni 0.00 -2.83 1.00 held", "Ni -3.68 -3.54 3.00 held", "Ni -2.43 -0.01 5.03", "Ni -1.20 -0.72 7.21", "Ni -1.23 -0.71 1.00 held", "Ni 0.00 -1.41 3.00 held", "Ni -3.67 -2.13 5.00", "Ni -2.45 -2.84 7.00", "Ni -3.68 -0.71 1.00 held", "Ni -2.45 -1.41 3.00 held", "Ni -1.22 -2.11 5.04", "Ni -4.87 -2.84 7.00", "N -1.37 -0.78 9.25", "C -0.20 -1.10 10.10", "C -0.54 -1.41 11.55", "C 0.70 -1.78 12.37", "C 0.39 -2.21 13.81", "C 1.65 -2.59 14.59", "C 1.39 -3.08 16.02", "C 2.67 -3.46 16.76", "C 2.44 -3.98 18.17", "C 3.74 -4.36 18.88", "C 3.54 -4.89 20.30", "C 4.85 -5.27 20.99", "C 4.65 -5.80 22.41", "H -1.79 0.12 9.51", "H -2.10 -1.50 9.35", "H 0.31 -1.97 9.62", "H 0.50 -0.25 10.01", "H -1.05 -0.54 12.02", "H -1.27 -2.24 11.59", "H 1.23 -2.61 11.86", "H 1.40 -0.93 12.39", "H -0.14 -1.40 14.34", "H -0.31 -3.07 13.79", "H 2.33 -1.72 14.62", "H 2.19 -3.38 14.04", "H 0.70 -3.95 15.99", "H 0.85 -2.29 16.58", "H 3.21 -4.22 16.17", "H 3.34 -2.58 16.79", "H 1.77 -4.86 18.14", "H 1.90 -3.21 18.77", "H 4.28 -5.11 18.28", "H 4.40 -3.47 18.92", "H 2.88 -5.78 20.27", "H 3.01 -4.14 20.91", "H 5.38 -6.02 20.38", "H 5.51 -4.38 21.02", "H 4.01 -6.69 22.41", "H 5.61 -6.08 22.87", "H 4.18 -5.04 23.05"]}, "run_times": ["rev-vdW-DF2 relaxation of a molecule in VASP, with the learned potential PET-MAD-S choosing the steps, 2 runs (40 atoms): 335 to 375 s each on 32 vCPUs (AMD EPYC).", "single points of a molecule in VASP, in rev-vdW-DF2, optB88-vdW, BEEF-vdW (40 atoms): 439 s on 32 vCPUs (AMD EPYC).", "single points of a molecule in VASP, in r²SCAN+rVV10 (40 atoms): 391 s on 32 vCPUs (AMD EPYC).", "search over packings with the learned potential PET-MAD-S and D3 (108 atoms): 489 s on 32 vCPUs (AMD EPYC).", "rev-vdW-DF2 relaxation in VASP, with the learned potential PET-MAD-S choosing the steps, 9 runs (56 to 108 atoms): 2,575 to 12,532 s each on 32 vCPUs (AMD EPYC, Intel Xeon).", "rev-vdW-DF2 relaxation in VASP, with the learned potential PET-MAD-S choosing the steps, 7 runs (16 to 28 atoms): 1,437 to 5,487 s each on 16 vCPUs (AMD EPYC, Intel Xeon).", "single points in VASP, in rev-vdW-DF2, optB88-vdW, BEEF-vdW, with spin, 8 runs (16 to 108 atoms): 2,346 to 7,904 s each on 32 vCPUs (AMD EPYC, Intel Xeon).", "single points in VASP, in r²SCAN+rVV10, with spin, 6 runs (16 to 108 atoms): 3,014 to 16,966 s each on 32 vCPUs (AMD EPYC, Intel Xeon).", "search over packings with the learned potential PET-MAD-S and D3, 2 runs (56 to 60 atoms): 395 to 523 s each on 16 vCPUs (AMD EPYC)."]}